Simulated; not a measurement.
{"material": "amorphous C₈₀B₂₀ at 2.338 g/cm³", "nominal_atomic_percent": {"B": 20.0, "C": 80.0}, "how_its_cells_were_made": "Learned potentials, and not DFT, cooled six melts of 100 to 160 atoms. What became of them is those potentials' outcome in so small a cell, and needn't hold for a real film.", "no_result": "Its thermal conductivity was to be calculated by the theory of Allen and Feldman, in r²SCAN+rVV10 by the DFT code. Our mean needs 3 amorphous cells with a value, and it had 0.", "notes_on_the_results": {"remarks": ["6 of the 6 melts ended with crystallites or stacked layers, and are left out."]}}